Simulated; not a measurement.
{"series": "Wet etching by water, helped by H₂SO₄, with 3 further water molecules: Si(OSiH₃)₂R–OSiH₃", "what_changes": "the group R on the centre", "about": "These values are gathered from the members' own records, and the series may have further members that aren't given here. A pair of members is compared in the methods that have both. The methods disagree on it if two put it in opposite orders, each by more than any stated margin, and it's otherwise too close to tell if one is within that margin. Signs are counted likewise. A percentage is null where the mean size is within the margin. Agreement between methods doesn't show that they're right.", "quantities": [{"quantity": "the free-energy barrier at 25 °C, in kJ/mol, as the largest rise from the separate reactants, their complex or an intermediate", "methods_and_checks": ["Each cluster is a free molecule, whose name gives the bond that breaks after a dash, or as atoms 1 and 2 of its SMILES, and one step's rate isn't a film's etch rate. The functionals' values are def2-TZVPD single points by PySCF 2.15.1, in SMD water unless another continuum is named, on B3LYP-D4's structures, which a learned potential proposed, and with B3LYP-D4's vibrations. Any CCSD(T) is Psi4 1.11's DLPNO, with MP2's correction to the basis limit and ωB97M-V's solvation. The separate reactants are the cluster alone, and the etchant with its waters, each at 1 mol/L but for water, which is pure. Every method's barrier is along the path whose top is the lowest found by ωB97M-V, though it may start from a minimum beside that path, and every method's highest free energy is on that same path, which needn't be the lowest by the other methods. These calculations missed their check against measurements. ωB97M-V's barriers are 13 kJ/mol (17%) off on average for molecules in water, and order 49 of 53 clearly different pairs rightly, but its differences are about as far off as the measured ones are large. Against films' etch rates it's 27 kJ/mol (30%) off for Si, Ge and their compounds, and 44 (54%) too low for metals' oxides. It orders only 24 of 35 clear pairs of films rightly, and wrongly makes nitride faster than silica in dilute HF, and Ge slower than Si in H₂O₂.", "Water's own path also runs in such a bath, so a barrier above water's doesn't mean that this etchant slows the step.", "The etchant's parts start together, and the cost of bringing them together from a dilute bath is left out."], "members": [{"member": "Si(OSiH₃)₂(OH)–OSiH₃", "note": "Associative. Its zero leaves out the coming together of HSO₄⁻ and H₃O⁺ from a dilute bath, whose free energy is +13 kJ/mol by ωB97M-V at 1 mol/L, from three waters round each.", "ωB97M-V": 73.6, "PBE0-D3(BJ)": 77.6, "r²SCAN-D4": 73.3, "LC-ωPBE-D3(BJ)": 74.2, "ωB97M-V in C-PCM": 71.9}, {"member": "Si(OSiH₃)₂F–OSiH₃", "note": "Associative. Its zero leaves out the coming together of HSO₄⁻ and H₃O⁺ from a dilute bath, whose free energy is +13 kJ/mol by ωB97M-V at 1 mol/L, from three waters round each.", "ωB97M-V": 75.2, "PBE0-D3(BJ)": 74.4, "r²SCAN-D4": 68.1, "LC-ωPBE-D3(BJ)": 68.8, "ωB97M-V in C-PCM": 81.4}, {"member": "Si(OSiH₃)₂(CH₃)–OSiH₃", "note": "Associative. Its zero leaves out the coming together of HSO₄⁻ and H₃O⁺ from a dilute bath, whose free energy is +13 kJ/mol by ωB97M-V at 1 mol/L, from three waters round each.", "ωB97M-V": 83.4, "PBE0-D3(BJ)": 90.8, "r²SCAN-D4": 88.8, "LC-ωPBE-D3(BJ)": 82.8, "ωB97M-V in C-PCM": 83.4}], "agreement": {"margin": 4.0, "all methods": {"on_each_member's_sign": {"agree": 3, "disagree": 0}, "on_each_pair's_order": {"agree": 1, "disagree": 1, "too_close_to_tell": 1}}, "PBE0-D3(BJ) against ωB97M-V": {"on_each_member's_sign": {"agree": 3, "disagree": 0}, "on_each_pair's_order": {"agree": 2, "disagree": 0, "too_close_to_tell": 1}, "mean_difference": 3.53, "mean_absolute_difference_as_percent_of_the_mean_size": 5.3, "mean_absolute_difference_in_changes_between_members_as_percent_of_their_mean_size": 83.7}, "r²SCAN-D4 against ωB97M-V": {"on_each_member's_sign": {"agree": 3, "disagree": 0}, "on_each_pair's_order": {"agree": 2, "disagree": 0, "too_close_to_tell": 1}, "mean_difference": -0.667, "mean_absolute_difference_as_percent_of_the_mean_size": 5.5, "mean_absolute_difference_in_changes_between_members_as_percent_of_their_mean_size": 127.6}, "LC-ωPBE-D3(BJ) against ωB97M-V": {"on_each_member's_sign": {"agree": 3, "disagree": 0}, "on_each_pair's_order": {"agree": 2, "disagree": 0, "too_close_to_tell": 1}, "mean_difference": -2.13, "mean_absolute_difference_as_percent_of_the_mean_size": 3.3, "mean_absolute_difference_in_changes_between_members_as_percent_of_their_mean_size": 71.4}, "ωB97M-V in C-PCM against ωB97M-V": {"on_each_member's_sign": {"agree": 3, "disagree": 0}, "on_each_pair's_order": {"agree": 1, "disagree": 0, "too_close_to_tell": 2}, "mean_difference": 1.5, "mean_absolute_difference_as_percent_of_the_mean_size": 3.4, "mean_absolute_difference_in_changes_between_members_as_percent_of_their_mean_size": 80.6}}}, {"quantity": "the path's highest free energy above the separate reactants at 25 °C, in kJ/mol", "methods_and_checks": ["Each cluster is a free molecule, whose name gives the bond that breaks after a dash, or as atoms 1 and 2 of its SMILES, and one step's rate isn't a film's etch rate. The functionals' values are def2-TZVPD single points by PySCF 2.15.1, in SMD water unless another continuum is named, on B3LYP-D4's structures, which a learned potential proposed, and with B3LYP-D4's vibrations. Any CCSD(T) is Psi4 1.11's DLPNO, with MP2's correction to the basis limit and ωB97M-V's solvation. The separate reactants are the cluster alone, and the etchant with its waters, each at 1 mol/L but for water, which is pure. Every method's barrier is along the path whose top is the lowest found by ωB97M-V, though it may start from a minimum beside that path, and every method's highest free energy is on that same path, which needn't be the lowest by the other methods. These calculations missed their check against measurements. ωB97M-V's barriers are 13 kJ/mol (17%) off on average for molecules in water, and order 49 of 53 clearly different pairs rightly, but its differences are about as far off as the measured ones are large. Against films' etch rates it's 27 kJ/mol (30%) off for Si, Ge and their compounds, and 44 (54%) too low for metals' oxides. It orders only 24 of 35 clear pairs of films rightly, and wrongly makes nitride faster than silica in dilute HF, and Ge slower than Si in H₂O₂.", "Water's own path also runs in such a bath, so a barrier above water's doesn't mean that this etchant slows the step.", "The etchant's parts start together, and the cost of bringing them together from a dilute bath is left out."], "members": [{"member": "Si(OSiH₃)₂(OH)–OSiH₃", "ωB97M-V": 73.6, "PBE0-D3(BJ)": 77.6, "r²SCAN-D4": 73.3, "LC-ωPBE-D3(BJ)": 74.2, "ωB97M-V in C-PCM": 71.9}, {"member": "Si(OSiH₃)₂F–OSiH₃", "ωB97M-V": 75.2, "PBE0-D3(BJ)": 74.4, "r²SCAN-D4": 68.1, "LC-ωPBE-D3(BJ)": 68.8, "ωB97M-V in C-PCM": 81.4}, {"member": "Si(OSiH₃)₂(CH₃)–OSiH₃", "ωB97M-V": 83.4, "PBE0-D3(BJ)": 90.8, "r²SCAN-D4": 88.8, "LC-ωPBE-D3(BJ)": 82.8, "ωB97M-V in C-PCM": 83.4}], "agreement": {"margin": 4.0, "all methods": {"on_each_member's_sign": {"agree": 3, "disagree": 0}, "on_each_pair's_order": {"agree": 1, "disagree": 1, "too_close_to_tell": 1}}, "PBE0-D3(BJ) against ωB97M-V": {"on_each_member's_sign": {"agree": 3, "disagree": 0}, "on_each_pair's_order": {"agree": 2, "disagree": 0, "too_close_to_tell": 1}, "mean_difference": 3.53, "mean_absolute_difference_as_percent_of_the_mean_size": 5.3, "mean_absolute_difference_in_changes_between_members_as_percent_of_their_mean_size": 83.7}, "r²SCAN-D4 against ωB97M-V": {"on_each_member's_sign": {"agree": 3, "disagree": 0}, "on_each_pair's_order": {"agree": 2, "disagree": 0, "too_close_to_tell": 1}, "mean_difference": -0.667, "mean_absolute_difference_as_percent_of_the_mean_size": 5.5, "mean_absolute_difference_in_changes_between_members_as_percent_of_their_mean_size": 127.6}, "LC-ωPBE-D3(BJ) against ωB97M-V": {"on_each_member's_sign": {"agree": 3, "disagree": 0}, "on_each_pair's_order": {"agree": 2, "disagree": 0, "too_close_to_tell": 1}, "mean_difference": -2.13, "mean_absolute_difference_as_percent_of_the_mean_size": 3.3, "mean_absolute_difference_in_changes_between_members_as_percent_of_their_mean_size": 71.4}, "ωB97M-V in C-PCM against ωB97M-V": {"on_each_member's_sign": {"agree": 3, "disagree": 0}, "on_each_pair's_order": {"agree": 1, "disagree": 0, "too_close_to_tell": 2}, "mean_difference": 1.5, "mean_absolute_difference_as_percent_of_the_mean_size": 3.4, "mean_absolute_difference_in_changes_between_members_as_percent_of_their_mean_size": 80.6}}}]}